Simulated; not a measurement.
{"formula": "CuTa2(P2O7)3", "space_group": "P2_1/c", "property": "magnetic ground state among collinear orders", "method": {"name": "r²SCAN", "program": "dft", "known_error": "On insulators without a U in our tests, it told rightly whether a magnet has a net moment or is an antiferromagnet in 124 of 135, missed measured ordered moments by 0.4 μB on average, and gave an order to 9 of 22 that really have none. Its competing phases and elements may have used any of our builds. Put on one zero, their energies agreed within 0.13 meV per atom in nine of ten, but about one magnetic run in fifty ended in another state."}, "notes": ["The moments are spins alone, and a site's is that within a sphere whose radius is about 0.4 of its atom's shortest bond.", "A label such as O4 counts that element's sites, in the structure's order.", "The values with spin–orbit coupling rest on a further run, with no atom moved and the spins started along c. All the others leave it out."], "caution": "Some of these results are doubtful; see the notes after them.", "values": {"magnetic_order": "ferromagnetic", "kind_of_order_is_decided_in_this_method": false, "net_moment_μB_per_formula_unit": 1.0, "magnetisation_T": 0.03, "site_moments_μB": {"Cu": 0.78, "O4": 0.04, "O7": 0.04}, "with_spin_orbit": {"sizes_of_spin_moments_μB": {"Cu": 0.78}, "net_spin_moment_μB_per_formula_unit": 1.0}, "without_it_on_the_same_k_points": {"sizes_of_spin_moments_μB": {"Cu": 0.78}, "net_spin_moment_μB_per_formula_unit": 1.0}, "list_of_orders": [{"order": "spins opposed in none of the Cu–Cu pairs at 6.54 Å, all at 7.82 Å and half at 9.23 Å", "energy_meV_per_magnetic_atom": -0.1}, {"order": "spins opposed in all of the Cu–Cu pairs at 6.54 Å, all at 7.82 Å and half at 9.23 Å", "energy_meV_per_magnetic_atom": 0.0}, {"order": "parallel spins", "energy_meV_per_magnetic_atom": 0}, {"order": "spins opposed in all of the Cu–Cu pairs at 6.54 Å, none at 7.82 Å and half at 9.23 Å", "energy_meV_per_magnetic_atom": 0.0}]}, "structure": {"cell": {"a": 6.536, "b": 7.824, "c": 16.72, "beta": 112.89}, "sites": [["Cu", "2a", 0, 0, 0], ["Ta", "4e", 0.2932, 0.0259, 0.3336], ["P", "4e", 0.1881, 0.6026, 0.3359], ["P", "4e", 0.205, 0.1195, 0.5188], ["P", "4e", 0.4362, 0.6032, 0.6648], ["O", "2c", 0, 0, 0.5], ["O", "4e", -0.0106, 0.0835, 0.2582], ["O", "4e", 0.153, 0.4906, 0.3995], ["O", "4e", 0.1637, 0.2102, 0.0475], ["O", "4e", 0.2056, 0.7042, 0.8562], ["O", "4e", 0.2464, 0.1149, 0.4343], ["O", "4e", 0.2641, 0.6298, 0.5767], ["O", "4e", 0.3442, 0.5756, 0.7355], ["O", "4e", 0.3974, 0.0271, 0.5896], ["O", "4e", 0.4171, 0.564, 0.3254], ["O", "4e", 0.397, 0.247, 0.3076]], "relaxed_in": "r²SCAN", "starting_structure": "a guess, made by putting other elements into another crystal's structure, and relaxing or resizing it with learned potentials"}, "ground_state": {"method": "r²SCAN", "program": "dft", "energy_above_hull_meV_per_atom": 0}, "notes_on_the_results": {"notes": ["By their coarse meshes of k-points, the list's energies can be several meV off.", "The lowest orders that were compared lie within 1 meV per magnetic atom of each other, so in this method the crystal would order only below about 10 K, if at all, unless other pairs of spins couple more strongly.", "The magnetic order is undecided, since the lowest states are too close to rank with confidence. One of them has opposed spins and no net moment, and the values are for another.", "This is the lowest state found from nine collinear starts. The list's distances and energies, per Cu, are from rougher runs with fewer k-points, on the structure relaxed from parallel spins. The differences below zero are too small for those runs to tell, and the lowest had no final run. The list leaves out further states, from 0.0 up.", "Without a U, the gap in r²SCAN of a compound with moments on an open d shell can be several times too narrow."]}}